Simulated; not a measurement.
{"material": "I4₁/amd TiO₂(112) on I4/mmm Na₃PaF₈(001)", "family": "junctions of semiconductors and insulators", "design": {"substrate": "Na3PaF8", "film": "TiO2 I4_1/amd", "fit": 1}, "method": "One abrupt interface between two stoichiometric slabs in vacuum, at 0 K, with the film strained to the substrate. Indices are on the axes of each space group's standard setting. Each crystal was relaxed beforehand in r²SCAN+rVV10 in VASP. The learned potential PET-MAD ranked its faces and endings, and with D3 chose the arrangement, and but for magnetic metals and some other magnets set the film's thinning and inner displacements and each slab's far face, which DFT holds as they are. r²SCAN+rVV10 in our DFT code (PAW, 480 eV, dipole correction) relaxed up to 6 Å on each side of the interface, and the same atoms of each slab alone, for up to three pairs of endings. The values are those of the pair with the highest work of separation less the cost of its two cuts, which is the potential's less what the bare slabs gain in DFT. Band edges are those of the unstrained bulk crystals in HSE06, plus any spin–orbit shift from r²SCAN in VASP, lined up by the atoms' potentials in each slab's middle, and followed to the interface along any field there.", "check_against_measurements": {"summary": "The valence offsets were compared with published measurements on 103 pairs, whatever face was measured, and the conduction offsets on 40, many of them derived from measured gaps. They were 0.91 and 0.93 eV off (root mean square). Half of the valence offsets were within 0.38 eV, but 19 missed by over 1 eV, and the worst by 3.9 eV. Sorted afterwards, those with a face that is said to be made neutral by a partly filled plane, or with a warning of a field, did no better than predicting no change, and those with a gap of over 6 eV were about 1.2 eV off. The work and the dipole are unchecked. About a fifth of the library was added after this comparison: most of its magnets, ordered alloys and semimetals, every crystal of over 24 atoms, and those with Pr, Nd or a noble gas.", "properties": {"valence offset": {"bar": "missed, with a mean error in a change of 0.92 eV, against a bar of 0.35 and 1.76 for predicting no change", "least_change_taken_as_resolved": "0.95 eV"}, "conduction offset": {"bar": "missed, with a mean error in a change of 0.70 eV, against a bar of 0.35 and 1.42 for predicting no change", "least_change_taken_as_resolved": "0.95 eV"}}}, "known_limit": "Our DFT code often warns that a k-mesh, which is shifted off Γ, lacks the crystal's symmetry. For 107 bulk crystals with that warning, the HSE06 gaps were within 0.1 eV of VASP's. Its effect on the slabs is untested.", "warnings": ["Nothing tests how far the two crystals would react in time, or whether this interface could be grown. Other faces, endings or oxygen contents can give very different values."], "caution": "Some of these results are doubtful; see the notes after them.", "substrate": {"formula": "Na3PaF8", "space_group": "I4/mmm", "lattice_lengths_A": [5.366, 5.366, 10.707], "face": "(001)", "cells_in_the_ending": 1, "outer_planes_before_relaxing": "Na, F₄ at 1.4 Å, NaPa at 2.7 Å (the cut goes through a plane of Na₂, and leaves it partly filled, with Na)", "on_the_relaxed_bare_face": "each element's outermost atom lies at a depth of 0.0 Å for Na, 1.0 Å for F and 2.3 Å for Pa", "hse06_gap_eV": 6.31, "r2scan_rvv10_gap_without_spin_orbit_coupling_eV": 4.95, "spin_orbit_coupling_included": true, "bare_ionisation_energy_eV": 7.4, "bare_electron_affinity_eV": 1.09}, "film": {"formula": "TiO2", "space_group": "I4_1/amd", "lattice_lengths_A": [3.785, 3.785, 9.516], "face": "(112)", "cells_in_the_ending": 1, "outer_planes_before_relaxing": "O₂, Ti₂ at 1.0 Å, O₂ at 1.9 Å, O₂ at 2.3 Å", "on_the_relaxed_bare_face": "each element's outermost atom lies at a depth of 0.0 Å for O and 1.0 Å for Ti", "note": "The lattice lengths are the unstrained crystal's, and the bare levels the strained film's.", "hse06_gap_eV": 3.59, "r2scan_rvv10_gap_without_spin_orbit_coupling_eV": 2.48, "spin_orbit_coupling_included": false, "bare_ionisation_energy_eV": 8.77, "bare_electron_affinity_eV": 5.18}, "fit": "1 cell of TiO₂(112) on 1 of Na₃PaF₈(001), with [1-10] along [100], in 28.8 Å² and 96 atoms; the film is strained by +0.2% and −1.7% in the plane and +0.9% along its normal", "values": {"valence_offset_eV": -1.32, "conduction_offset_eV": -4.03, "work_of_separation_J_per_m2": 0.24, "shortest_distance_across_A": 2.49, "interface_dipole_eV": 0.05, "alignment": "staggered (type II), with the lower conduction edge in TiO₂ and the higher valence edge in Na₃PaF₈"}, "standard_errors": {}, "definitions": {"valence_offset_eV": "The film's valence edge less the substrate's.", "conduction_offset_eV": "The film's conduction edge less the substrate's.", "work_of_separation_J_per_m2": "The energy to part the interface into two relaxed slabs, with the film still strained.", "shortest_distance_across_A": "The shortest distance between an atom of the substrate and one of the film.", "interface_dipole_eV": "How far joining raises the film's levels against the substrate's, from where a common vacuum level puts them."}, "search": ["the learned potential PET-MAD, with D3's dispersion, relaxed 32 placings, and has a work of separation of 0.40 J/m² for this one", "Na₃PaF₈ ends, before relaxing and in one cell of its face, in Na, F₄ at 1.4 Å, NaPa at 2.7 Å (the cut goes through a plane of Na₂, and leaves it partly filled, with Na)", "TiO₂ ends, before relaxing and in one cell of its face, in O₂, Ti₂ at 1.0 Å, O₂ at 1.9 Å, O₂ at 2.3 Å"], "other_endings": [], "bonding": "shortest distance across 2.49 Å (O–Na, the film's atom first); contacts within 1.17 times their covalent radii and 0.7 Å of both atoms' shortest: O–Na 6.9 per nm² at 2.49–2.54 Å", "structure": {"cell_A": [[5.366, 0.0, 0.0], [0.0, 5.366, 0.0], [0.0, 0.0, 56.0]], "symbols": "Na F F F F Na Pa F F F F Na Na F F F F Na Pa F F F F Na Na F F F F Na Pa F F F F Na Na F F F F Na Pa F F F F Na O O Ti Ti O O O O Ti Ti O O O O Ti Ti O O O O Ti Ti O O O O Ti Ti O O O O Ti Ti O O O O Ti Ti O O O O Ti Ti O O", "substrate_atoms": 48, "positions_from_the_learned_potential_A": [[5.36, 2.68, 7.44], [4.08, 4.09, 8.45], [1.28, 4.08, 8.45], [1.28, 1.29, 8.45], [4.08, 1.29, 8.45], [2.68, 2.68, 9.78], [5.36, 0.0, 9.74], [1.29, 1.27, 11.03], [4.09, 1.29, 11.03], [4.08, 4.09, 11.03], [1.27, 4.08, 11.02], [2.68, 5.36, 12.46], [0.0, 2.68, 12.46], [1.41, 1.41, 13.88], [3.96, 1.41, 13.88], [3.96, 3.96, 13.88], [1.41, 3.96, 13.88], [0.0, 0.0, 15.15], [2.68, 2.68, 15.15], [3.96, 3.96, 16.43], [1.41, 3.96, 16.43], [1.41, 1.41, 16.43], [3.96, 1.41, 16.43], [0.0, 2.68, 17.83], [2.68, 0.0, 17.83], [4.09, 4.09, 19.23], [1.27, 4.09, 19.23], [1.27, 1.27, 19.23], [4.09, 1.27, 19.23], [2.68, 2.68, 20.51], [0.0, 0.0, 20.51], [1.27, 1.27, 21.78], [4.09, 1.27, 21.78], [4.09, 4.09, 21.78], [1.27, 4.09, 21.78], [2.68, 5.35, 23.25], [0.01, 2.67, 23.25], [1.43, 1.44, 24.57], [3.98, 1.34, 24.72], [3.93, 3.89, 24.55], [1.39, 3.99, 24.69], [0.02, 5.36, 25.92], [2.69, 2.68, 25.96], [3.97, 4.06, 27.08], [1.42, 3.88, 27.29], [1.43, 1.3, 27.12], [3.97, 1.52, 27.32], [2.73, 5.35, 28.29], [0.13, 4.54, 48.56], [4.32, 1.86, 48.56], [0.03, 0.68, 47.56], [4.42, 3.36, 47.56], [4.21, 5.22, 46.54], [0.24, 2.54, 46.54], [2.87, 3.16, 46.32], [1.58, 0.47, 46.32], [2.84, 4.8, 45.27], [1.6, 2.11, 45.27], [1.56, 3.84, 44.28], [2.89, 1.16, 44.29], [0.22, 1.78, 43.92], [4.23, 4.46, 43.91], [0.24, 3.47, 42.94], [4.21, 0.79, 42.94], [4.27, 2.49, 41.94], [0.2, 5.18, 41.95], [2.87, 0.48, 41.58], [1.57, 3.16, 41.57], [2.92, 2.18, 40.58], [1.53, 4.86, 40.58], [1.58, 1.2, 39.59], [2.88, 3.89, 39.6], [0.18, 4.56, 39.23], [4.25, 1.87, 39.22], [0.24, 0.89, 38.23], [4.21, 3.58, 38.23], [4.27, 5.28, 37.23], [0.2, 2.6, 37.24], [2.87, 3.27, 36.88], [1.57, 0.58, 36.86], [2.92, 4.97, 35.88], [1.53, 2.29, 35.88], [1.53, 3.98, 34.88], [2.94, 1.31, 34.92], [0.22, 1.91, 34.5], [4.23, 4.58, 34.5], [0.17, 3.63, 33.54], [4.27, 0.95, 33.55], [4.3, 2.57, 32.44], [0.12, 5.26, 32.43], [2.83, 0.57, 32.37], [1.55, 3.22, 32.26], [2.75, 2.43, 31.22], [1.72, 5.1, 31.3], [1.79, 1.19, 30.19], [2.81, 3.96, 30.26]], "relaxed_positions_A": [[5.36, 2.68, 7.44], [4.08, 4.09, 8.45], [1.28, 4.08, 8.45], [1.28, 1.29, 8.45], [4.08, 1.29, 8.45], [2.68, 2.68, 9.78], [5.36, 0.0, 9.74], [1.29, 1.27, 11.03], [4.09, 1.29, 11.03], [4.08, 4.09, 11.03], [1.27, 4.08, 11.02], [2.68, 5.36, 12.46], [0.0, 2.68, 12.46], [1.41, 1.41, 13.88], [3.96, 1.41, 13.88], [3.96, 3.96, 13.88], [1.41, 3.96, 13.88], [0.0, 0.0, 15.15], [2.68, 2.68, 15.15], [3.96, 3.96, 16.43], [1.41, 3.96, 16.43], [1.41, 1.41, 16.43], [3.96, 1.41, 16.43], [0.0, 2.68, 17.83], [2.68, 0.0, 17.83], [4.09, 4.09, 19.23], [1.27, 4.09, 19.23], [1.27, 1.27, 19.23], [4.09, 1.27, 19.23], [2.68, 2.68, 20.51], [0.0, 0.0, 20.51], [1.27, 1.27, 21.78], [4.09, 1.27, 21.78], [4.09, 4.09, 21.78], [1.27, 4.09, 21.78], [2.69, 5.36, 23.2], [0.01, 2.68, 23.2], [1.45, 1.47, 24.55], [3.98, 1.34, 24.73], [3.94, 3.88, 24.55], [1.41, 4.0, 24.69], [0.02, 5.35, 25.88], [2.69, 2.68, 25.91], [3.96, 4.06, 27.07], [1.43, 3.86, 27.28], [1.42, 1.31, 27.06], [3.93, 1.53, 27.34], [2.69, 5.36, 28.19], [0.12, 4.52, 48.54], [4.32, 1.84, 48.55], [0.02, 0.66, 47.55], [4.41, 3.34, 47.55], [4.2, 5.2, 46.53], [0.24, 2.51, 46.53], [2.86, 3.13, 46.31], [1.57, 0.45, 46.31], [2.84, 4.78, 45.26], [1.6, 2.09, 45.26], [1.55, 3.82, 44.27], [2.88, 1.13, 44.27], [0.21, 1.76, 43.9], [4.22, 4.44, 43.9], [0.23, 3.45, 42.92], [4.2, 0.77, 42.92], [4.26, 2.47, 41.93], [0.19, 5.16, 41.94], [2.86, 0.46, 41.57], [1.56, 3.14, 41.56], [2.91, 2.16, 40.57], [1.52, 4.84, 40.57], [1.57, 1.18, 39.57], [2.87, 3.87, 39.58], [0.18, 4.54, 39.22], [4.24, 1.85, 39.2], [0.23, 0.87, 38.22], [4.2, 3.55, 38.22], [4.26, 5.25, 37.22], [0.19, 2.58, 37.23], [2.86, 3.25, 36.86], [1.56, 0.56, 36.85], [2.91, 4.95, 35.86], [1.52, 2.26, 35.87], [1.54, 3.97, 34.87], [2.92, 1.29, 34.91], [0.2, 1.91, 34.5], [4.24, 4.59, 34.51], [0.18, 3.63, 33.52], [4.25, 0.95, 33.53], [4.29, 2.58, 32.44], [0.12, 5.26, 32.44], [2.83, 0.56, 32.34], [1.55, 3.22, 32.25], [2.75, 2.44, 31.2], [1.7, 5.11, 31.26], [1.75, 1.22, 30.21], [2.82, 3.98, 30.26]], "largest_force_eV_per_A": 0.015}, "notes_on_the_results": {"warnings": ["Na₃PaF₈'s bare levels, and so the dipole, are those of its partly filled plane, and may be far from a real surface's. So may the line-up, where the crystals hardly bond."]}, "run_times": ["structure search with the learned potential PET-MAD and D3 (96 atoms): 220 s on 16 vCPUs (AMD EPYC).", "r²SCAN+rVV10 potentials and edges of a bulk crystal in our DFT code (12 atoms): 8 s on 16 vCPUs (Intel Xeon).", "HSE06 band edges of a bulk crystal in our DFT code (12 atoms): 41 s on 16 vCPUs (AMD EPYC).", "r²SCAN+rVV10 potentials and edges of a bulk crystal in our DFT code (6 atoms): 7 s on 16 vCPUs (Intel Xeon).", "HSE06 band edges of a bulk crystal in our DFT code (6 atoms): 8 s on 16 vCPUs (AMD EPYC).", "r²SCAN+rVV10 relaxation of a slab in our DFT code, 2 runs (48 to 96 atoms): 126 to 1,294 s each on 16 vCPUs (Intel Xeon).", "r²SCAN+rVV10 single point of a slab in our DFT code, 2 runs (48 to 96 atoms): 45 to 261 s each on 16 vCPUs (Intel Xeon).", "r²SCAN+rVV10 relaxation of a slab in our DFT code (48 atoms): 51 s on 16 vCPUs (Intel Xeon).", "r²SCAN+rVV10 single point of a slab in our DFT code (48 atoms): 20 s on 16 vCPUs (Intel Xeon)."]}